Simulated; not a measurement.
{"property": "nucleation of a metal on a surface: a small cluster, flat against heaped", "metal": "Sb", "atoms": 6, "substrate": "bare wurtzite ZnO(10-10)", "series": ["Sb clusters on bare wurtzite ZnO(10-10), by the number of atoms", "Clusters of 6 atoms on bare wurtzite ZnO(10-10), by the metal", "Clusters of 6 Sb atoms, by the substrate"], "slab": "The slab was cut from the bulk crystal, with 4 bilayers, of which the lowest 2 are held. Its back is bare and relaxed. Its cell has 128 atoms.", "method": "Plane-wave PAW DFT, with a dipole correction, a 2×2 k-mesh shifted off Γ and 0.03 eV of Gaussian smearing, from which the energies are extrapolated to none. r²SCAN+rVV10 (cutoff 570 eV) chose the structures. PBEsol (510 eV) and rev-vdW-DF2 (510 eV) relaxed those again wherever they give a value, with no wider search. All are on r²SCAN+rVV10's lattice. HSE06+D3(BJ) (510 eV) gives single points on r²SCAN+rVV10's structures. In the DFT code each final energy had a search for lower electronic states with collinear spins, which doesn't try every magnetic order. There is no spin–orbit, zero-point or thermal term, and no vibrations were calculated. The free atom is in each method's lowest state, which needn't be the real atom's.", "search": "The learned potentials PET-MAD-S v1.6.0 and PET-OMat-S v1.0.0 (with D3) and a third one relaxed 570 random, grown and altered starts, and any that split or came within 4.3 Å of its periodic image was dropped. r²SCAN+rVV10 at 450 eV on a 1×1 k-mesh shifted off Γ began to relax 26 of their low structures, and went on with 6, of which 2 had the full settings. A potential also chose some of the relaxations' steps, but every structure here ends on DFT's own forces (at most 0.06 eV/Å, or 0.08 in the other relaxed methods).", "definitions": "A cluster is heaped if an atom sits on top of others, or stands over 1.2 Å above one and clearly further from the slab, so an upright one counts. Any other is called flat, and can be tilted, puckered or even three-dimensional. Either may be a saddle. One under which a bond of the slab has parted counts apart, as reacted. Reactions, alloying and defects weren't searched for. But for their difference, the energies are of the lower of flat and heaped, and a positive binding is a gain.", "known_errors": "This method missed our own marks against measurements. In r²SCAN+rVV10, dimers' binding on metals had a median error of 47% (0.09 eV; always guessing the measured median gives 34%), too strong in 6 of 14, with the right sign in 10 of 11 changes over 0.1 eV. Lone atoms' binding, nearly all on metals, had a median error of 26% (0.53 eV; always guessing the measured median gives 15%), too strong in 21 of 26, with the right sign in 48 of 62 changes over 0.1 eV. Whether the flat cluster of six is the lower gave the observed wetting in 50 of 59 pairs, and wrongly said 'wets' in 9 and 'does not wet' in 0, while guessing that metals alone are wetted gets 50. No nitride, silica or passivated face was among these. A search of twice the effort from another seed, on 25 random pairs of this sort, ended over 0.1 eV lower for 8 of 129 structures and as much higher for 1 (by at most 1.2 eV, or 11% of that one's binding against free atoms). It found 6 forms that the first hadn't, and missed 3. With a denser mesh (and a metal one layer thicker) or a wider sheet, the binding per atom of 12 clusters of four against free atoms moved by at most 0.09 eV (2%). Heaped less flat moved by at most 0.11 eV (10% of its mean size), but for one case whose new search missed the lowest heap, by 2.0 eV.", "doubts": ["Some of these results are doubtful; see the notes after them."], "note": "Its flat form's atoms differ in height by 1.0 Å, so that form isn't a level layer.", "energies_eV": {"heaped less flat, for the whole cluster (positive if flat is lower)": {"r²SCAN+rVV10": 0.01, "PBEsol": -0.03, "rev-vdW-DF2": 0.04, "HSE06+D3(BJ)": 0.01}, "binding per atom, against lone adatoms": {"r²SCAN+rVV10": 1.0, "PBEsol": 1.17, "rev-vdW-DF2": 1.01, "HSE06+D3(BJ)": 1.1}, "binding of the last atom, against a lone adatom": {"r²SCAN+rVV10": 1.49, "PBEsol": 1.74, "rev-vdW-DF2": 1.59}, "binding per atom, against free atoms": {"r²SCAN+rVV10": 2.81, "PBEsol": 3.01, "rev-vdW-DF2": 2.92, "HSE06+D3(BJ)": 2.97}, "binding against two clusters, of 4 and 2 atoms": {"r²SCAN+rVV10": 0.59, "PBEsol": 0.64, "rev-vdW-DF2": 0.55, "HSE06+D3(BJ)": 0.76}, "binding against two clusters, of 3 and 3 atoms": {"r²SCAN+rVV10": 1.07, "PBEsol": 1.17, "rev-vdW-DF2": 1.04}}, "agreement_on_the_sign": {"heaped less flat, for the whole cluster (positive if flat is lower)": "too close to tell, as a value is within 0.05 eV of zero", "binding per atom, against lone adatoms": "all 4 methods agree"}, "structures_in_r²SCAN+rVV10": {"surface_cell_ang": [[12.9, 0.0], [0.0, 10.39]], "flat": {"shape": "three-dimensional", "raised_atoms": 0, "distances_between_neighbours_ang": [2.79, 2.85, 2.88, 2.89, 2.91, 3.44], "each_atom's_nearest_in_the_slab_ang": ["O 2.10", "O 2.07", "Zn 2.59", "O 2.12", "O 2.13", "Zn 2.62"], "heights_over_the_clean_slab's_highest_atom_but_H_ang": [1.82, 1.92, 2.69, 2.13, 1.85, 2.8], "largest_move_of_a_slab_atom_but_H_ang": 0.63, "bader_charge_e": 1.31, "atoms'_Hirshfeld_moments_muB": [0.0, 0.0, 0.0, 0.0, 0.0, 0.0], "moment_of_the_cell_muB": 0.0, "highest_filled_and_lowest_empty_level_on_the_mesh_from_the_vacuum_eV": [-5.09, -4.18], "binding_within_the_cluster_lifted_off_and_frozen_eV": 9.66, "binding_of_that_frozen_cluster_to_the_slab_eV": 7.21, "distance_to_its_periodic_image_ang": 4.4, "atoms_from_its_middle_ang": ["Sb -0.37 3.01 -0.38", "Sb 2.51 2.64 -0.28", "Sb -0.30 -0.31 0.49", "Sb -0.82 -3.00 -0.07", "Sb -3.60 -2.26 -0.35", "Sb 2.57 -0.08 0.60"], "nearest_slab_atoms_ang": ["O 2.68 1.98 -2.24", "O -0.46 1.98 -2.21", "O -0.52 -3.35 -2.15", "O -3.68 -3.27 -2.21", "Zn -0.47 -0.07 -2.08", "Zn 2.71 -0.14 -2.02", "Zn -0.43 5.02 -2.09", "Zn -3.60 -0.10 -1.97", "Zn -2.03 -2.58 -3.19", "Zn 1.10 2.56 -3.26", "Zn -2.18 2.49 -3.10", "Zn -5.39 -2.60 -3.12", "Zn 4.40 2.52 -3.09", "Zn 2.71 5.25 -2.44"]}, "heaped": {"shape": "three-dimensional", "raised_atoms": 1, "distances_between_neighbours_ang": [2.82, 2.84, 2.85, 2.88, 2.89, 2.91], "each_atom's_nearest_in_the_slab_ang": ["Zn 2.73, Zn 2.96", "O 2.06", "O 2.11", "Zn 3.61", "O 2.09", "Zn 2.64"], "heights_over_the_clean_slab's_highest_atom_but_H_ang": [2.27, 1.8, 2.07, 3.57, 1.8, 2.58], "largest_move_of_a_slab_atom_but_H_ang": 0.59, "bader_charge_e": 1.01, "atoms'_Hirshfeld_moments_muB": [0.0, 0.0, 0.0, 0.0, 0.0, 0.0], "moment_of_the_cell_muB": 0.0, "highest_filled_and_lowest_empty_level_on_the_mesh_from_the_vacuum_eV": [-5.12, -3.96], "binding_within_the_cluster_lifted_off_and_frozen_eV": 10.65, "binding_of_that_frozen_cluster_to_the_slab_eV": 6.21, "distance_to_its_periodic_image_ang": 4.6, "atoms_from_its_middle_ang": ["Sb 2.45 -1.14 -0.08", "Sb 0.58 2.61 -0.55", "Sb 0.52 -3.18 -0.28", "Sb 0.43 0.38 1.22", "Sb -2.33 2.68 -0.55", "Sb -1.66 -1.35 0.23"], "nearest_slab_atoms_ang": ["O 0.77 1.58 -2.33", "O -2.36 1.57 -2.32", "O 0.79 -3.64 -2.32", "Zn -2.25 -0.46 -2.18", "Zn -2.38 4.76 -2.18", "Zn 0.94 -0.47 -2.25", "Zn 0.80 4.80 -2.50", "Zn 4.01 -0.31 -2.45", "Zn -0.82 2.19 -3.40", "Zn -4.05 2.20 -3.26", "Zn -0.87 -2.97 -3.28", "O 2.46 -1.02 -3.42", "Zn 2.50 2.16 -3.26"]}}, "states_in_HSE06+D3(BJ)": {"flat": {"moment_of_the_cell_muB": 0.0, "highest_filled_and_lowest_empty_level_on_the_mesh_from_the_vacuum_eV": [-5.28, -3.83]}, "heaped": {"moment_of_the_cell_muB": 0.0, "highest_filled_and_lowest_empty_level_on_the_mesh_from_the_vacuum_eV": [-5.31, -3.58]}, "clean slab": {"band_edges_from_the_vacuum_on_a_2x2_mesh_through_Gamma_eV": [-6.7, -4.17]}, "D3's_part_of_heaped_less_flat_which_can_jump_with_coordination_eV": 0.04}, "lone_adatom": {"binding_against_the_free_atom_eV": {"r²SCAN+rVV10": 1.81, "PBEsol": 1.85, "rev-vdW-DF2": 1.92, "HSE06+D3(BJ)": 1.87}, "in_r²SCAN+rVV10": {"each_atom's_nearest_in_the_slab_ang": ["O 2.11"], "heights_over_the_clean_slab's_highest_atom_but_H_ang": [1.84], "largest_move_of_a_slab_atom_but_H_ang": 0.61, "bader_charge_e": 0.36, "atoms'_Hirshfeld_moments_muB": [0.8], "moment_of_the_cell_muB": 1.0, "highest_filled_and_lowest_empty_level_on_the_mesh_from_the_vacuum_eV": [-5.28, -4.12]}}, "free_atom's_unpaired_electrons": {"r²SCAN+rVV10": 3.0, "PBEsol": 3.0, "rev-vdW-DF2": 3.0, "HSE06+D3(BJ)": 3.0}, "clean_slab_in_r²SCAN+rVV10": {"band_edges_from_the_vacuum_on_a_2x2_mesh_through_Gamma_eV": [-5.91, -4.65]}, "other_runs": "Those of the lone adatom, the clean slab and the other references are in this pair's record of two atoms, and each smaller cluster's in its own.", "notes_on_the_results": {"doubts": ["With 6 Sb a learned potential gave a lower structure that came too near its periodic image, such as an endless chain, so a larger cell may hold a lower and longer shape."]}, "run_times": ["relaxations with a learned potential, and not DFT, 5 runs (134 atoms): 1 to 23 s each on one shared H100.", "search for a cluster's structures on the learned potential PET-MAD-S v1.6.0 (134 atoms): 1,413 s on 8 vCPUs (AMD EPYC).", "search for a cluster's structures on the learned potential PET-OMat-S v1.0.0 (134 atoms): 441 s on 8 vCPUs (Intel Xeon).", "r²SCAN+rVV10 points of a first look at a cluster, in the DFT code, 12 runs (134 atoms): 166 to 508 s each on 8 vCPUs (AMD EPYC, Intel Xeon).", "r²SCAN+rVV10 points of a first look at a cluster (first steps chosen on PET-MAD-S v1.6.0, corrected to them), in the DFT code, 9 runs (134 atoms): 186 to 912 s each on 8 vCPUs (AMD EPYC, Intel Xeon).", "r²SCAN+rVV10 points of a first look at a cluster (first steps chosen on PET-OMat-S v1.0.0, corrected to them), in the DFT code, 5 runs (134 atoms): 174 to 475 s each on 8 vCPUs (AMD EPYC, Intel Xeon).", "r²SCAN+rVV10 points that relax a cluster (first steps chosen on PET-MAD-S v1.6.0, corrected to them), in the DFT code, 3 runs (134 atoms): 75 to 152 s each on 8 vCPUs (Intel Xeon).", "r²SCAN+rVV10 points that relax a cluster (first steps chosen on PET-OMat-S v1.0.0, corrected to them), in the DFT code, 2 runs (134 atoms): 41 to 106 s each on 8 vCPUs (AMD EPYC, Intel Xeon).", "r²SCAN+rVV10 points that relax a cluster, in the DFT code (134 atoms): 36 s on 8 vCPUs (AMD EPYC).", "r²SCAN+rVV10 points that relax a cluster, with the search for lower states (first steps chosen on PET-MAD-S v1.6.0, corrected to them), in the DFT code (134 atoms): 472 s on 16 vCPUs (Intel Xeon).", "r²SCAN+rVV10 points that relax a cluster, with the search for lower states, in the DFT code (134 atoms): 673 s on 16 vCPUs (Intel Xeon).", "PBEsol points that relax a cluster, with the search for lower states (first steps chosen on PET-MAD-S v1.6.0, corrected to them), in the DFT code (134 atoms): 290 s on 16 vCPUs (AMD EPYC).", "rev-vdW-DF2 points that relax a cluster, with the search for lower states (first steps chosen on PET-MAD-S v1.6.0, corrected to them), in the DFT code (134 atoms): 753 s on 16 vCPUs (Intel Xeon).", "HSE06+D3(BJ) single point of a cluster on its slab, with the search for lower states, in the DFT code, 2 runs (134 atoms): 2,352 to 2,700 s each on 32 vCPUs (AMD EPYC 9755).", "r²SCAN+rVV10 single points of a cluster lifted off its slab, with the search for lower states, in the DFT code, 2 runs (6 atoms): 140 to 317 s each on 8 vCPUs (AMD EPYC 9755, Intel Xeon).", "PBEsol points that relax a cluster, with the search for lower states, in the DFT code (134 atoms): 220 s on 16 vCPUs (AMD EPYC).", "rev-vdW-DF2 points that relax a cluster, with the search for lower states, in the DFT code (134 atoms): 256 s on 16 vCPUs (AMD EPYC)."]}